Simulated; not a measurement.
{"material": "amorphous As₂₉Ge₂₆S₂₈.₄Se₁₆.₆", "family": "chalcogenide glasses", "design": {"Ge": 26, "As": 29, "Sb": 0, "Si": 0, "Ga": 0, "chalcogens": {"S": 63, "Se": 37}}, "nominal_atomic_percent": {"As": 29, "Ge": 26, "S": 28.35, "Se": 16.65}, "method": "One small cell of this glass, which a learned potential quenched from the melt. r²SCAN-D3 in the DFT code relaxed the atoms without spin, in a cell whose volume the potential had set, and HSE06 was run on the result. A gap lies between a cell's highest filled and lowest empty levels at Γ. The gap without tail states leaves about four orbitals per hundred atoms out of each band. The formation energy is from the elements' crystals, with no correction. The quench is many orders of magnitude faster than any real melt's, and the glass has no hydrogen or pores, so a deposited film may be denser or lighter. This composition may crystallise or unmix when it is really melted. In tests r²SCAN-D3 lowered the potential's resting cells by 20 to 75 meV/atom, so the potential's structures are approximate.", "check_against_measurements": "None of these values has been checked against measurements.", "atoms_in_the_cell": {"As": 24, "Ge": 21, "S": 23, "Se": 13}, "shows_crystalline_order": false, "formation_energy_ev_per_atom": -0.091, "r2scan_gap_ev": 0.88, "r2scan_gap_without_tail_states_ev": 1.573, "hse06_gap_ev": 1.231, "hse06_gap_without_tail_states_ev": 2.029, "relaxation": {"converged": true, "steps": 12, "energy_change_ev": -2.079, "largest_force_left_ev_per_angstrom": 0.056}, "structure_from_the_learned_potential": {"cubic_cell_side_angstrom": 13.025, "positions_angstrom": {"As": [[12.199, 10.028, 8.729], [11.646, 12.411, 4.508], [4.508, 2.055, 7.594], [1.734, 0.09, 9.464], [4.91, 4.391, 11.011], [3.263, 12.926, 7.567], [9.265, 5.622, 2.783], [2.761, 7.644, 11.135], [12.715, 4.316, 3.944], [6.793, 3.977, 9.392], [6.083, 11.211, 6.474], [4.784, 1.935, 11.447], [5.493, 6.532, 0.648], [6.095, 1.506, 5.724], [6.124, 1.569, 9.407], [1.24, 5.8, 10.33], [8.354, 11.739, 3.053], [3.016, 4.289, 9.377], [4.92, 11.452, 8.665], [2.422, 9.217, 1.836], [0.922, 2.245, 2.774], [10.421, 5.981, 8.844], [0.898, 0.454, 4.527], [8.544, 3.427, 1.9]], "Ge": [[3.138, 7.203, 0.558], [1.986, 10.571, 12.848], [10.18, 8.68, 1.401], [2.528, 2.146, 10.499], [11.61, 5.513, 2.123], [10.076, 5.464, 12.195], [3.57, 9.325, 8.197], [1.691, 5.628, 3.6], [8.25, 10.794, 12.342], [10.422, 0.239, 2.402], [6.33, 4.034, 2.896], [2.02, 0.951, 0.62], [5.89, 7.74, 6.239], [5.315, 10.618, 0.498], [7.59, 8.559, 9.018], [9.584, 12.356, 9.339], [10.344, 2.203, 9.854], [12.789, 0.892, 8.04], [3.285, 2.687, 3.423], [11.915, 7.695, 7.861], [0.044, 9.201, 5.088]], "S": [[8.891, 9.537, 3.03], [1.075, 9.121, 11.375], [12.174, 7.706, 1.841], [10.303, 10.851, 7.846], [8.834, 6.733, 0.743], [8.469, 6.63, 7.969], [12.482, 10.603, 3.422], [2.011, 5.456, 1.362], [5.343, 7.689, 8.551], [4.428, 10.08, 2.456], [11.779, 4.45, 0.15], [7.706, 11.628, 10.316], [7.521, 9.462, 6.709], [3.209, 4.455, 4.78], [0.778, 1.946, 6.206], [10.536, 7.133, 10.794], [9.533, 2.159, 3.465], [3.887, 11.44, 11.989], [1.142, 2.53, 12.165], [4.719, 3.01, 1.726], [9.207, 1.21, 8.158], [5.779, 6.284, 2.812], [12.232, 2.993, 8.992]], "Se": [[0.714, 10.623, 6.954], [6.691, 8.941, 12.572], [4.266, 9.734, 5.748], [1.965, 7.75, 4.636], [4.276, 0.701, 4.327], [7.115, 12.313, 0.91], [10.523, 10.351, 12.756], [1.055, 6.68, 8.072], [0.36, 12.219, 0.206], [10.955, 0.199, 11.055], [6.514, 3.842, 5.255], [11.232, 7.815, 5.586], [8.714, 3.653, 11.106]]}}, "structure_relaxed_by_dft": {"cubic_cell_side_angstrom": 13.025, "positions_angstrom": {"As": [[12.216, 10.176, 8.792], [11.59, 12.422, 4.363], [4.53, 2.277, 7.495], [1.802, 0.211, 9.504], [4.899, 4.469, 10.667], [3.384, 12.954, 7.74], [9.352, 5.494, 2.71], [2.679, 7.645, 11.281], [12.699, 4.034, 3.933], [6.137, 3.958, 8.623], [5.83, 11.236, 6.541], [4.906, 2.044, 11.325], [5.304, 6.302, 0.664], [6.165, 1.632, 5.714], [6.161, 1.569, 9.251], [1.099, 5.85, 10.475], [8.407, 11.384, 2.939], [2.816, 4.463, 9.284], [4.993, 11.495, 8.861], [2.487, 9.215, 2.009], [1.044, 2.236, 2.762], [10.302, 6.124, 8.83], [0.868, 0.416, 4.456], [8.52, 3.285, 1.805]], "Ge": [[3.035, 7.18, 0.705], [2.08, 10.563, 13.015], [10.297, 8.577, 1.304], [2.603, 2.286, 10.465], [11.69, 5.299, 2.063], [10.131, 5.309, 12.111], [3.438, 9.404, 8.44], [1.562, 5.609, 3.827], [8.353, 10.311, 11.853], [10.337, 0.082, 2.173], [6.411, 4.14, 2.865], [2.241, 1.095, 0.636], [5.691, 7.786, 6.228], [5.423, 10.254, 0.583], [7.431, 8.669, 8.899], [9.732, 12.609, 9.433], [10.66, 2.404, 9.729], [12.862, 0.983, 7.944], [3.334, 2.85, 3.528], [11.849, 7.836, 8.007], [12.9, 9.239, 5.102]], "S": [[8.876, 9.177, 2.933], [1.041, 9.18, 11.588], [12.22, 7.511, 1.773], [10.166, 10.824, 8.151], [8.94, 6.504, 0.7], [8.259, 6.623, 8.09], [12.522, 10.603, 3.353], [1.78, 5.52, 1.581], [5.204, 7.727, 8.582], [4.543, 9.941, 2.572], [11.772, 4.245, 0.091], [7.911, 12.206, 10.558], [7.383, 9.549, 6.585], [3.269, 4.632, 4.88], [0.931, 1.947, 6.091], [10.548, 7.101, 10.86], [9.116, 1.832, 3.394], [4.041, 11.352, 12.222], [1.383, 2.708, 12.257], [4.678, 3.236, 1.759], [9.384, 1.395, 8.154], [6.016, 6.385, 2.799], [12.445, 3.252, 8.816]], "Se": [[0.614, 10.671, 6.906], [6.227, 8.239, 12.596], [4.002, 9.756, 5.885], [1.774, 7.684, 4.974], [4.387, 0.847, 4.294], [7.279, 11.784, 0.801], [10.715, 10.272, 12.778], [0.95, 6.737, 8.187], [0.572, 12.317, 0.319], [11.342, 0.448, 10.937], [6.585, 3.959, 5.218], [11.046, 7.984, 5.774], [8.938, 3.719, 10.822]]}}, "run_times": ["a learned potential's quench at 0.5 K/ps in LAMMPS, 4 melts to a run, 4 runs (399 to 400 atoms): 7,908 to 7,999 s each on 4 vCPUs (AMD EPYC).", "a learned potential's quench of 6 small cells in LAMMPS (82 atoms): 294 s on 4 vCPUs (AMD EPYC).", "r²SCAN-D3 relaxation, 6 runs (77 to 82 atoms): 85 to 122 s each on 16 vCPUs (AMD EPYC).", "r²SCAN-D3 single point, 6 runs (77 to 82 atoms): 7 to 37 s each on 16 vCPUs (AMD EPYC, Intel Xeon).", "HSE06 single point, 6 runs (77 to 82 atoms): 21 to 79 s each on 16 vCPUs (AMD EPYC, Intel Xeon)."]}